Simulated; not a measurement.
{"formula": "La3NiN", "space_group": "Pnma", "property": "Bader charges", "method": {"name": "r²SCAN, with Bader's analysis of the density", "program": "our DFT code", "known_error": "In our tests on over 100 crystals, our DFT code's and VASP's mean charges of an element differed by 0.01 e in the median, and by about 0.3 e at most, in perchlorates, where our DFT code's match a calculation with all the electrons."}, "notes": ["A Bader charge is not an oxidation state: in a salt it's usually smaller, and in an alloy it also counts how the atoms share the space.", "Our own script averages the atoms' charges, and gives any maximum of the density on a bond between two like atoms of a non-metal or metalloid to those atoms.", "Electrons between the atoms, as in an electride, count as an atom's unless the density has a maximum there."], "structure": {"cell": {"a": 7.031, "b": 9.979, "c": 6.753}, "sites": [["La", "4c", 0.0505, 0.25, 0.1065], ["La", "8d", 0.1859, 0.0579, 0.6871], ["Ni", "4c", 0.4242, 0.25, 0.9717], ["N", "4a", 0, 0, 0]], "relaxed_in": "r²SCAN", "starting_structure": "a guess, made by putting other elements into another crystal's structure, and relaxing or resizing it with learned potentials"}, "values": {"mean_charges_e": {"La": 1.19, "Ni": -1.77, "N": -1.81}, "mean_basin_volumes_Å3": {"La": 24.9, "Ni": 28.4, "N": 15.5}}, "ground_state": {"method": "r²SCAN", "program": "our DFT code", "energy_above_hull_meV_per_atom": 1, "magnetic_order": "none"}, "run_times": {"this_property": ["Our DFT code, r²SCAN single point with Bader charges (20 atoms, 200 k-points): 26 s on 16 vCPUs (AMD EPYC)."]}}